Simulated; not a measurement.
{"material": "I4/m Nb₄N₅(001) on P4/nmm BaHI(001)", "family": "metals on semiconductors and insulators", "design": {"substrate": "BaHI", "film": "Nb4N5", "fit": 1}, "method": "One abrupt interface between two stoichiometric slabs in vacuum, at 0 K, with the film strained to the substrate. Indices are on the axes of each space group's standard setting. Each crystal was relaxed beforehand in r²SCAN+rVV10 in VASP. The learned potential PET-MAD ranked its faces and endings, and with D3 chose the arrangement, and but for magnetic metals and some other magnets set the film's thinning and inner displacements and each slab's far face, which DFT holds as they are. r²SCAN+rVV10 in our DFT code (PAW, 480 eV, dipole correction) relaxed up to 6 Å on each side of the interface, and the same atoms of each slab alone, for up to three pairs of endings. The values are those of the pair with the highest work of separation less the cost of its two cuts, which is the potential's less what the bare slabs gain in DFT. Band edges are those of the unstrained bulk crystals in HSE06, plus any spin–orbit shift from r²SCAN in VASP, lined up by the atoms' potentials in each slab's middle, and followed to the interface along any field there.", "check_against_measurements": {"summary": "The barriers were compared with published measurements on 249 pairs, whatever face was measured and with a pair's two barriers related by its measured gap, and were 0.45 eV off for electrons and 0.53 for holes (root mean square), with the largest misses on wide gaps. Their differences between two substrates under one metal beat predicting none, though for electrons only narrowly without the gaps of over 5 eV, but those between two metals on one substrate didn't: they were 0.44 eV off against 0.38, though 70% of those measured at 0.2 eV or more had the right sign. The works were compared with those of 62 pairs, mostly from liquid drops on ceramics or glass and then raised by 28% (the median by which the solid metals' calculated surface energies exceed their liquids' measured surface tensions), and were 0.76 J/m² too high on average, most of all on nitrides, SiC and diamond, and their differences were worse than predicting none (1.04 against 0.54 J/m²). The dipole is unchecked. Where two metals' barriers were calculated to differ by 0.65 eV or more, the measured difference was typically a third of that, so a ranking of metals is the calculation's, and may not hold in real contacts. The 25 electron barriers that were calculated at 0.6 eV or less, with 1.5 eV or more for holes, were 0.5 eV too low on average. About a fifth of the library was added after this comparison: most of its magnets, ordered alloys and semimetals, every crystal of over 24 atoms, and those with Pr, Nd or a noble gas. Eleven electron barriers with those metals, seven of them Cr's, were then 0.77 eV off, or 0.43 without Cr on BN, which was 2.2 eV too low. Three more were stopped unfinished.", "properties": {"electron barrier": {"bar": "missed, with an error in a change of substrate of 0.63 eV, against a bar of 0.40 and 1.31 for predicting no change", "least_change_taken_as_resolved": "0.65 eV"}, "hole barrier": {"bar": "missed, with an error in a change of substrate of 0.80 eV, against a bar of 0.40 and 1.71 for predicting no change", "least_change_taken_as_resolved": "0.8 eV"}}, "failed": {"a barrier's change between two metals on one substrate": "an error of 0.44 eV, against a bar of 0.40 and 0.38 for predicting no change", "work of separation": "an error in a change of 1.04 J/m², against a bar of 0.45 and 0.54 for predicting no change"}}, "known_limit": "Against measurements of liquid metals on crystals with a gap, this method's works of separation did worse than predicting no change. They are those of ideal, clean faces, and can be many times the measured ones, above all on diamond, SiC and nitrides.", "warnings": ["Nothing tests how far the two crystals would react in time, or whether this interface could be grown. Other faces, endings or oxygen contents can give very different values."], "substrate": {"formula": "BaHI", "space_group": "P4/nmm", "lattice_lengths_A": [4.715, 4.715, 7.7], "face": "(001)", "cells_in_the_ending": 1, "outer_planes_before_relaxing": "I, Ba at 1.3 Å, H₂ at 2.6 Å", "on_the_relaxed_bare_face": "each element's outermost atom lies at a depth of 0.0 Å for I, 1.4 Å for Ba and 2.7 Å for H", "hse06_gap_eV": 3.49, "r2scan_rvv10_gap_without_spin_orbit_coupling_eV": 3.06, "spin_orbit_coupling_included": true, "bare_ionisation_energy_eV": 6.22, "bare_electron_affinity_eV": 2.73}, "film": {"formula": "Nb4N5", "space_group": "I4/m", "lattice_lengths_A": [6.866, 6.866, 4.275], "face": "(001)", "cells_in_the_ending": 1, "outer_planes_before_relaxing": "Nb₄N₅, Nb₄N₅ at 2.1 Å", "on_the_relaxed_bare_face": "each element's outermost atom lies at a depth of 0.0 Å for N and 0.5 Å for Nb", "note": "The lattice lengths are the unstrained crystal's, and the bare levels the strained film's.", "bare_work_function_eV": 3.03}, "fit": "1 cell of Nb₄N₅(001) on 2 of BaHI(001), with [010] along [110], in 44.5 Å² and 90 atoms; the film is strained by −2.9% and −2.9% in the plane and +1.5% along its normal", "values": {"electron_barrier_eV": 0.31, "hole_barrier_eV": 3.19, "work_of_separation_J_per_m2": 0.39, "shortest_distance_across_A": 3.23, "interface_dipole_eV": -0.01}, "standard_errors": {}, "definitions": {"electron_barrier_eV": "The substrate's conduction edge less the Fermi level.", "hole_barrier_eV": "The Fermi level less the substrate's valence edge.", "work_of_separation_J_per_m2": "The energy to part the interface into two relaxed slabs, with the film still strained.", "shortest_distance_across_A": "The shortest distance between an atom of the substrate and one of the film.", "interface_dipole_eV": "How far joining raises the film's levels against the substrate's, from where a common vacuum level puts them."}, "search": ["the learned potential PET-MAD, with D3's dispersion, relaxed 32 placings, and has a work of separation of 0.43 J/m² for this one", "BaHI ends, before relaxing and in one cell of its face, in I, Ba at 1.3 Å, H₂ at 2.6 Å", "Nb₄N₅ ends, before relaxing and in one cell of its face, in Nb₄N₅, Nb₄N₅ at 2.1 Å"], "other_endings": [], "bonding": "shortest distance across 3.23 Å (Nb–I, the film's atom first); contacts within 1.17 times their covalent radii and 0.7 Å of both atoms' shortest: Nb–I 2.2 per nm² at 3.23 Å", "structure": {"cell_A": [[4.715, 4.715, 0.0], [-4.715, 4.715, 0.0], [0.0, 0.0, 48.0]], "symbols": "I Ba H H Ba I I Ba H H Ba I I Ba H H Ba I I Ba H H Ba I I Ba H H Ba I I Ba H H Ba I Nb Nb Nb Nb N N N N N Nb Nb Nb Nb N N N N N Nb Nb Nb Nb N N N N N Nb Nb Nb Nb N N N N N Nb Nb Nb Nb N N N N N Nb Nb Nb Nb N N N N N", "substrate_atoms": 36, "positions_from_the_learned_potential_A": [[-2.36, 4.71, 6.58], [-0.0, 2.36, 7.99], [0.0, 9.43, 9.29], [2.35, 2.35, 9.29], [-2.36, 4.72, 10.62], [0.0, 2.36, 11.89], [-2.36, 4.71, 14.33], [0.0, 2.36, 15.63], [0.0, 0.0, 16.96], [2.36, 2.36, 16.96], [-2.36, 4.71, 18.29], [0.0, 2.36, 19.59], [-2.36, 4.71, 22.03], [0.0, 2.36, 23.28], [0.0, 9.4, 24.61], [-2.34, 7.07, 24.61], [-2.36, 4.71, 25.9], [0.03, 2.34, 27.15], [2.36, 4.71, 6.58], [-0.0, 7.07, 7.99], [0.0, 4.71, 9.29], [2.35, 7.07, 9.29], [2.35, 4.72, 10.62], [-0.0, 7.07, 11.89], [2.36, 4.71, 14.33], [-0.0, 7.07, 15.63], [0.0, 4.71, 16.96], [-2.36, 2.36, 16.96], [2.36, 4.71, 18.29], [-0.0, 7.07, 19.59], [2.36, 4.71, 22.03], [-0.0, 7.07, 23.24], [0.0, 4.73, 24.62], [2.34, 7.07, 24.63], [2.37, 4.72, 25.89], [-0.03, 7.07, 27.26], [-2.25, 6.48, 40.99], [-0.49, 2.58, 41.0], [-3.31, 3.65, 41.0], [0.58, 5.41, 41.0], [-1.37, 4.53, 41.42], [1.44, 3.54, 41.18], [0.54, 0.81, 41.19], [-0.37, 7.34, 41.18], [2.35, 6.44, 41.19], [2.46, 6.36, 38.98], [-0.48, 7.42, 38.98], [1.52, 3.65, 38.98], [0.46, 0.71, 38.98], [3.35, 4.53, 38.94], [-3.18, 3.59, 39.0], [0.45, 5.48, 39.01], [-0.43, 2.72, 39.01], [-2.31, 6.35, 39.0], [-2.23, 6.39, 36.82], [-0.5, 2.68, 36.83], [-3.22, 3.67, 36.82], [0.48, 5.4, 36.83], [-1.36, 4.53, 36.81], [1.49, 3.55, 36.8], [0.49, 0.81, 36.81], [-0.38, 7.4, 36.81], [2.36, 6.4, 36.81], [2.49, 6.38, 34.66], [-0.51, 7.4, 34.64], [1.49, 3.67, 34.65], [0.48, 0.69, 34.65], [3.35, 4.53, 34.68], [-3.23, 3.55, 34.69], [0.49, 5.52, 34.69], [-0.39, 2.68, 34.71], [-2.35, 6.39, 34.68], [-2.24, 6.36, 32.49], [-0.48, 2.71, 32.53], [-3.21, 3.65, 32.5], [0.45, 5.43, 32.51], [-1.37, 4.53, 32.55], [1.54, 3.6, 32.49], [0.45, 0.77, 32.49], [-0.43, 7.44, 32.47], [2.4, 6.35, 32.5], [2.47, 6.47, 30.51], [-0.48, 7.28, 30.44], [1.41, 3.65, 30.51], [0.56, 0.7, 30.49], [3.34, 4.54, 30.04], [-3.27, 3.53, 30.32], [0.54, 5.51, 30.32], [-0.38, 2.64, 30.37], [-2.38, 6.43, 30.29]], "relaxed_positions_A": [[-2.36, 4.71, 6.58], [-0.0, 2.36, 7.99], [0.0, 9.43, 9.29], [2.35, 2.35, 9.29], [-2.36, 4.72, 10.62], [0.0, 2.36, 11.89], [-2.36, 4.71, 14.33], [0.0, 2.36, 15.63], [0.0, 0.0, 16.96], [2.36, 2.36, 16.96], [-2.36, 4.71, 18.29], [0.0, 2.36, 19.59], [-2.36, 4.71, 22.03], [0.02, 2.35, 23.33], [0.03, 9.4, 24.63], [-2.31, 7.06, 24.63], [-2.32, 4.7, 25.96], [0.08, 2.34, 27.16], [2.36, 4.71, 6.58], [-0.0, 7.07, 7.99], [0.0, 4.71, 9.29], [2.35, 7.07, 9.29], [2.35, 4.72, 10.62], [0.0, 7.07, 11.89], [2.36, 4.71, 14.33], [0.0, 7.07, 15.63], [0.0, 4.71, 16.96], [-2.36, 2.36, 16.96], [2.36, 4.71, 18.29], [0.0, 7.07, 19.59], [2.36, 4.71, 22.03], [0.01, 7.07, 23.3], [0.03, 4.72, 24.64], [2.36, 7.06, 24.65], [2.4, 4.7, 25.95], [0.0, 7.06, 27.26], [-2.27, 6.49, 41.02], [-0.51, 2.59, 41.02], [-3.33, 3.66, 41.02], [0.56, 5.42, 41.02], [-1.39, 4.54, 41.44], [1.42, 3.54, 41.21], [0.52, 0.82, 41.21], [-0.39, 7.35, 41.21], [2.33, 6.45, 41.21], [2.44, 6.37, 39.0], [-0.5, 7.43, 39.0], [1.5, 3.65, 39.0], [0.44, 0.72, 39.0], [3.33, 4.54, 38.96], [-3.2, 3.6, 39.03], [0.43, 5.48, 39.03], [-0.45, 2.73, 39.03], [-2.33, 6.36, 39.03], [-2.25, 6.39, 36.85], [-0.52, 2.69, 36.85], [-3.24, 3.68, 36.84], [0.46, 5.41, 36.85], [-1.39, 4.54, 36.84], [1.47, 3.56, 36.83], [0.47, 0.81, 36.83], [-0.4, 7.4, 36.83], [2.34, 6.4, 36.83], [2.46, 6.38, 34.64], [-0.53, 7.42, 34.63], [1.48, 3.68, 34.64], [0.45, 0.69, 34.64], [3.33, 4.54, 34.67], [-3.25, 3.56, 34.71], [0.47, 5.53, 34.72], [-0.41, 2.68, 34.73], [-2.37, 6.41, 34.71], [-2.25, 6.38, 32.51], [-0.53, 2.72, 32.55], [-3.23, 3.68, 32.52], [0.43, 5.42, 32.53], [-1.4, 4.55, 32.55], [1.5, 3.58, 32.5], [0.44, 0.8, 32.5], [-0.42, 7.44, 32.49], [2.36, 6.38, 32.51], [2.47, 6.49, 30.5], [-0.53, 7.29, 30.44], [1.38, 3.69, 30.49], [0.54, 0.68, 30.48], [3.31, 4.56, 29.99], [-3.27, 3.54, 30.31], [0.49, 5.54, 30.33], [-0.39, 2.66, 30.38], [-2.41, 6.42, 30.29]], "largest_force_eV_per_A": 0.077}, "run_times": ["structure search with the learned potential PET-MAD and D3 (90 atoms): 217 s on 16 vCPUs (AMD EPYC).", "r²SCAN+rVV10 potentials and edges of a bulk crystal in our DFT code (6 atoms): 5 s on 16 vCPUs (Intel Xeon).", "HSE06 band edges of a bulk crystal in our DFT code (6 atoms): 8 s on 16 vCPUs (AMD EPYC).", "r²SCAN+rVV10 relaxation of a slab in our DFT code, 3 runs (36 to 90 atoms): 45 to 479 s each on 16 vCPUs (Intel Xeon).", "r²SCAN+rVV10 single point of a slab in our DFT code, 3 runs (36 to 90 atoms): 41 to 186 s each on 16 vCPUs (Intel Xeon)."]}